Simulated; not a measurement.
{"title": "Diffusion of Sn through HfC, as an interstitial", "series": ["Guests in HfC, between the sites", "Sn in conducting carbides, between the sites"], "method": "Plane-wave PAW DFT in our DFT code, in a neutral periodic cell of the ideal crystal, of fixed size, at 0 K, with no zero-point energy or spin–orbit coupling. The learned potentials PET-MAD-S 1.6 and PET-OMat-S 1.0 proposed starting structures, and give none of the values. r²SCAN relaxed them with quicker settings: a 2×2×2 k-mesh, a smearing of 0.2 eV, coarser grids, larger cores for a host's late metals, and plane waves that fade out around 390 eV. r²SCAN's energies are single points at those structures, on a 5×5×5 mesh (interpolated from a coarser one) with that cutoff at 390 eV and a search for lower electronic and magnetic states, and are extrapolated from a smearing of 0.1 eV to none. PBEsol, RPBE and optB86b-vdW gave single points on the coarse mesh, with spin only where r²SCAN has moments and with those structures stretched to each one's own lattice, and take r²SCAN's correction for the mesh.", "search": "As the barrier was high, each potential led a search of its own. In the one that is kept, the potential found 11 forms and tried 114 paths between them. Over both, r²SCAN made 35 relaxations, screened the saddles that could matter by single points, and made 6 climbing-image elastic bands, from bent starts. No saddle's vibrations were calculated. The search lets the guest push out a host atom that stays near, but adds no other defect to the ideal crystal. This is diffusion through the perfect lattice, while in a real film grain boundaries are often much faster.", "definitions": "The migration barrier is the highest saddle of the lowest path found on which the guest can travel without end, over the defect's lowest form. The highest saddle over the guest's own element is the solution energy plus the barrier. The guest comes from white (β) Sn. The host's formation energy takes its carbon from diamond. A relaxation volume is by how much the defect would swell a free crystal, and directions are on the conventional cell's three axes.", "known_errors": "Interstitials' barriers in compounds haven't been checked against measurements. In tests, a final mesh 1.6 times as dense moved 9 barriers by 0.01 eV on average (0.4% of their size, and 0.03 eV at most), and 21 vacancies' formation energies by 0.03 eV on average (1.4% of their size, and 0.13 eV at most). Cells of twice the size moved 14 barriers by 0.09 eV on average (3.0% of their size, and 0.39 eV at most), and 12 vacancies' formation energies by 0.07 eV on average (2.3% of their size, and 0.29 eV at most). VASP in our DFT code's place moved 7 barriers by 0.01 eV on average (0.3% of their size, and 0.02 eV at most), and 4 vacancies' formation energies by 0.01 eV on average (0.3% of their size, and 0.02 eV at most). The search can miss a lower path or form. Of 53 routes that a test searched again, twice as hard and with other potentials, 4 ended with a saddle or a resting form over 0.1 eV lower, and 2 with one that much higher, by up to 23% of the barrier. ", "host": {"name": "HfC", "structure": "rock salt", "space_group": "Fm-3m (225)", "r²SCAN lattice constants, Å": [4.641, 4.641, 4.641], "r²SCAN bulk modulus, GPa": 245, "supercell": "128 sites, at least 13.13 Å from their images", "formation energy, eV per atom": {"r²SCAN": -1.14, "PBEsol": -1.0, "RPBE": -0.97, "optB86b-vdW": -1.05}, "r²SCAN mean Bader charges, e": {"Hf": 2.07, "C": -2.07}, "r²SCAN chemical potentials, in eV from the pure elements'": {"Hf-rich (where C vacancies cost nothing)": {"Hf": -0.84, "C": -1.44}, "C-rich": {"Hf": -2.28, "C": 0.0}}}, "values": {"migration barrier, eV": {"r²SCAN": 3.45, "PBEsol": 3.98, "RPBE": 3.54, "optB86b-vdW": 3.7}, "solution energy, eV": {"r²SCAN": 10.19, "PBEsol": 9.61, "RPBE": 9.73, "optB86b-vdW": 9.87}, "highest saddle over the guest's own element, eV": {"r²SCAN": 13.64, "PBEsol": 13.59, "RPBE": 13.26, "optB86b-vdW": 13.56}, "directions": "That barrier is for travel in all three dimensions.", "with the guest never resting on a host atom's site": {"lowest such form over the lowest of all, eV": {"r²SCAN": 1.72, "PBEsol": 2.45, "RPBE": 2.01, "optB86b-vdW": 2.18}, "migration barrier from that form, eV": {"r²SCAN": 1.73, "PBEsol": 1.53, "RPBE": 1.52, "optB86b-vdW": 1.51}}, "agreement": "r²SCAN, PBEsol, RPBE and optB86b-vdW put the migration barrier from 3.45 to 3.98 eV, a spread of 15% of r²SCAN's value."}, "rates": {"about": "Each is log₁₀ of a rate in s⁻¹, as ν exp(−E/kT) with that functional's energy. ν is 3.6 THz, the frequency in a sine-shaped well of the limiting hop's r²SCAN height, length and mass. That leaves out the entropy and the number of equivalent hops, which can add two or more decades, and an error of 0.1 eV is 0.75 decades at 400 °C.", "one interstitial's passages over the highest saddle": {"100 °C": {"r²SCAN": -34.0, "PBEsol": -41.2, "RPBE": -35.2, "optB86b-vdW": -37.4}, "400 °C": {"r²SCAN": -13.2, "PBEsol": -17.3, "RPBE": -13.9, "optB86b-vdW": -15.1}, "800 °C": {"r²SCAN": -3.6, "PBEsol": -6.1, "RPBE": -4.0, "optB86b-vdW": -4.8}}}, "the lowest form, in r²SCAN": {"form": "The guest is on a site of C, 0.07 Å from its centre. An atom of C (2.2 Å from the guest) lies off the sites, 1.54 Å from an atom of C.", "guest's nearest atoms' distances, Å": {"C": [2.19], "Hf": [2.57, 2.57, 2.61, 2.61, 2.61, 2.65]}, "guest's Bader charge, e": -0.47, "guest's Bader volume, Å³": 19.0, "guest's moment, μB": 0.0, "relaxation volume, Å³": 26.8, "atoms around the guest (x y z from it, Å)": "C -1.07 1.59 -1.07; Hf -0.01 -0.05 2.57; Hf 2.57 -0.05 -0.01; Hf -0.04 -2.61 -0.04; Hf -0.09 -0.12 -2.61; Hf -2.61 -0.12 -0.09; Hf 0.22 2.63 0.22; C -2.16 2.23 -0.19; C -0.19 2.23 -2.16; C 2.32 -0.06 2.31; C -2.36 -0.05 2.29; C 2.29 -0.05 -2.36; C 0.00 2.30 2.38; C 2.38 2.30 0.00; C -0.03 -2.38 2.31; C 2.31 -2.38 -0.03; C -2.37 -2.39 -0.04; C -0.04 -2.39 -2.37; C -2.46 -0.12 -2.46"}, "the highest saddle, in r²SCAN": {"on a hop in which": "the guest moves 2.32 Å", "guest's nearest atoms' distances, Å": {"C": [1.98, 1.98], "Hf": [2.36, 2.36]}, "guest's Bader charge, e": 0.77, "guest's Bader volume, Å³": 13.3, "guest's moment, μB": 0.0, "relaxation volume, Å³": 31.1, "atoms around the guest (x y z from it, Å)": "C 1.40 0.00 1.40; C -1.40 0.00 -1.40; Hf 1.67 0.00 -1.67; Hf -1.67 0.00 1.67; C 1.20 2.24 -1.20; C 1.20 -2.24 -1.20; C -1.20 -2.24 1.20; C -1.20 2.24 1.20; Hf -1.21 2.33 -1.21; Hf 1.21 -2.33 1.21; Hf -1.21 -2.33 -1.21; Hf 1.21 2.33 1.21"}, "path": {"about": "Energies here are r²SCAN's with the quicker settings, over form A, which is the lowest with the final ones. These hops can be repeated without end, and each round advances the guest by 2.32 Å along [1 0 0] on average.", "forms": {"A": {"energy, eV": 0.0, "form": "The guest is on a site of C, 0.07 Å from its centre. An atom of C (2.2 Å from the guest) lies off the sites, 1.54 Å from an atom of C."}, "B": {"energy, eV": 1.64, "form": "The guest lies off the sites, 1.98 Å from the nearest."}}, "hops": [{"from": "B", "to": "B", "in which": "the guest moves 2.32 Å", "top, eV": 3.39}]}, "run_times": ["r²SCAN relaxation of the perfect supercell, in our DFT code (128 atoms): 133 s on 16 vCPUs (AMD EPYC).", "r²SCAN single points at the full cutoff, on the fine mesh with a search for lower electronic states, and on the coarse mesh, in our DFT code (128 atoms): 695 s on 32 vCPUs (AMD EPYC).", "single points in PBEsol, RPBE, optB86b-vdW, in our DFT code (128 atoms): 339 s on 8 vCPUs (AMD EPYC).", "relaxations of a reference crystal or molecule in each functional, in our DFT code, 8 runs (2 to 8 atoms): 4 to 49 s each on 8 vCPUs (AMD EPYC).", "a search for forms and paths with the learned potential PET-OMat-S 1.0, which only proposes structures (129 atoms): 1,201 s on 8 vCPUs (Intel Xeon).", "a stretch of the search for the lowest path, which is many r²SCAN relaxations and elastic bands, in our DFT code, 2 runs (129 atoms): 109 to 288 s each on one H100.", "a search for forms and paths with the learned potential PET-MAD-S 1.6, which only proposes structures (129 atoms): 3,964 s on 8 vCPUs (AMD EPYC).", "r²SCAN single points at the full cutoff, on the fine mesh with a search for lower electronic states, and on the coarse mesh, in our DFT code, 4 runs (129 atoms): 36 to 44 s each on one H100.", "single points in PBEsol, RPBE, optB86b-vdW, in our DFT code (129 atoms): 26 s on one H100."]}